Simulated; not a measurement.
{"formula": "KBa3US6", "space_group": "R-3c", "property": "Bader charges", "method": {"name": "r²SCAN+rVV10, with Bader's analysis of the density", "program": "our DFT code", "known_error": "In our tests on over 100 crystals, our DFT code's and VASP's mean charges of an element differed by 0.01 e in the median, and by about 0.3 e at most, in perchlorates, where our DFT code's match a calculation with all the electrons."}, "notes": ["A Bader charge is not an oxidation state: in a salt it's usually smaller, and in an alloy it also counts how the atoms share the space.", "Our own script averages the atoms' charges, and gives any maximum of the density on a bond between two like atoms of a non-metal or metalloid to those atoms.", "The values leave out spin–orbit coupling.", "The remaining notes are on the crystal's structure and ground state.", "A partly filled 5f shell has several states in r²SCAN, and a calculation can end in one that is up to 0.1 eV per atom above the lowest, with another gap and another ranking of the magnetic orders.", "The ground state's moments on uranium are the spins alone, without the orbital moments that spin–orbit coupling brings. The real moments on uranium, and their order, may be quite different, or they may vanish.", "r²SCAN puts the filled 5f levels of uranium too high and the empty ones too low, so the real gap may be much wider than r²SCAN's.", "With spin–orbit coupling a gap in r²SCAN+rVV10 is usually too narrow, so it needn't be nearer the real one than the gap without.", "r²SCAN+rVV10 can choose the wrong magnetic order, or give one to a crystal that really has none."], "structure": {"cell": {"a": 12.101, "c": 15.059}, "sites": [["K", "6a", 0, 0, 0.25], ["Ba", "18e", 0.368, 0, 0.25], ["U", "6b", 0, 0, 0], ["S", "36f", 0.0269, 0.1901, 0.4003]], "relaxed_in": "r²SCAN+rVV10", "starting_structure": "a guess, made by putting other elements into another crystal's structure, and relaxing or resizing it with learned potentials"}, "values": {"mean_charges_e": {"K": 0.79, "Ba": 1.5, "U": 2.13, "S": -1.24}, "mean_basin_volumes_Å3": {"K": 20.6, "Ba": 27.4, "U": 17.9, "S": 32.8}}, "ground_state": {"method": "r²SCAN+rVV10", "program": "our DFT code", "energy_above_hull_meV_per_atom": 0, "magnetic_order": "antiferromagnetic"}, "notes_on_the_results": {"notes": ["The remaining notes are on the crystal's structure and ground state.", "The spins lie 7.4 Å or more apart and hardly couple, so they would be paramagnetic at all but the lowest temperatures."]}, "run_times": {"this_property": ["Our DFT code, r²SCAN+rVV10 single point with Bader charges (22 atoms, 54 k-points, spin-polarised): 88 s on 16 vCPUs (Intel Xeon)."]}}